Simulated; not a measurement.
{"formula": "Mg3B7O13F", "space_group": "R3c", "property": "effective masses", "method": {"name": "r²SCAN without spin–orbit coupling or phonons, as the bare bands' conductivity masses, averaged over each edge's carriers at 300 K", "program": "The DFT code and BoltzTraP2 26.3.1", "known_error": "We have no test on bands as narrow as its holes', whose masses depend strongly on the functional, and whose real carriers often hop as small polarons, while in our tests the electrons' masses of 12 semiconductors were 8% off HSE06's."}, "notes": ["A carrier's mass is the harmonic mean over directions.", "The distance to the next band is the least at one k-point, among the states within 0.1 eV of the edge.", "The remaining notes are on the crystal's structure and ground state.", "The gap in r²SCAN is typically 20 to 30% too narrow, by our tests."], "structure": {"cell": {"a": 8.46, "c": 21.13}, "sites": [["Mg", "18b", 0.059, 0.529, 0], ["B", "6a", 0, 0, 0.1122], ["B", "18b", 0.0055, 0.4996, 0.2591], ["B", "18b", 0.1009, 0.2053, 0.4807], ["O", "6a", 0, 0, 0.4975], ["O", "18b", 0.0226, 0.4389, 0.6971], ["O", "18b", 0.0272, 0.2268, 0.9219], ["O", "18b", 0.0679, 0.3719, 0.1391], ["O", "18b", 0.1642, 0.0055, 0.6146], ["F", "6a", 0, 0, 0.3064]], "relaxed_in": "r²SCAN", "starting_structure": "a guess, made by putting other elements into another crystal's structure, and relaxing or resizing it with learned potentials"}, "values": {"electron_mass_mₑ": 0.77, "electron_masses_by_direction_mₑ": {"in the ab plane": 0.76, "along c": 0.77}, "electron_density_of_states_mass_mₑ": 0.74, "effective_density_of_conduction_states_at_300_K_per_cm3": 1.6e+19, "conduction_bottom_at": "Γ", "distance_to_the_next_conduction_band_eV": 0.88, "hole_mass_mₑ": 4.8, "hole_masses_by_direction_mₑ": {"in the ab plane": 7.6, "along c": 2.8}, "hole_density_of_states_mass_mₑ": 7.6, "effective_density_of_valence_states_at_300_K_per_cm3": 5.3e+20, "valence_top_at": "Γ", "distance_to_the_next_valence_band_eV": 0.0}, "ground_state": {"method": "r²SCAN", "program": "dft", "energy_above_hull_meV_per_atom": 0, "magnetic_order": "none"}, "notes_on_the_results": {"notes": ["Two bands meet at the valence top."]}, "run_times": {"this_property": ["r²SCAN single point with band energies, 5 runs (48 atoms, 3×3×3 k-mesh): from 19 s (bands at 19 k-points) to 1.8 min (bands at 320 k-points) on 16 vCPUs (AMD EPYC), summing to 5.7 min.", "BoltzTraP2, band interpolation and Boltzmann transport (48 atoms, 9 bands, 189 irreducible k-points): 5 s on 4 vCPUs (Intel Xeon).", "Together these used 91 vCPU-minutes."]}}